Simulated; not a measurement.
{"formula": "Cd2SiAs4", "space_group": "Pnma", "property": "elastic stiffness", "method": {"name": "r²SCAN, from the stresses under strains of about 1% with the atoms relaxed, at 0 K", "program": "dft", "known_error": "In our tests of r²SCAN on semiconductors and insulators without moments, the bulk modulus was typically 6% from the measured one (167 crystals), and the shear modulus 4%, mostly too high (57)."}, "notes": ["The constants are the independent ones, in Voigt's notation, with x along a and y in the plane of a and b.", "The first three moduli are a polycrystal's, as Hill's means of Reuss's and Voigt's bounds, and they give the sound speeds and the Debye temperature. The hydrostatic bulk modulus is a single crystal's, in the limit of zero pressure. The minimum conductivity is Cahill's estimate of what vibrations alone would carry in the same solid fully disordered, at high temperature, and isn't the crystal's.", "An elastically stable crystal can still have unstable vibrations."], "values": {"bulk_modulus_GPa": 52.0, "shear_modulus_GPa": 22.9, "young_modulus_GPa": 59.8, "poisson_ratio": 0.31, "elastically_stable": true, "elastic_constants_GPa": {"C11": 74.7, "C12": 22.5, "C13": 41.9, "C22": 102, "C23": 38.1, "C33": 92.6, "C44": 21.5, "C55": 22.9, "C66": 17.6}, "density_g_per_cm3": 5.41, "hydrostatic_bulk_modulus_GPa": 51.2, "bulk_modulus_bounds_GPa": [51.2, 52.7], "shear_modulus_bounds_GPa": [22.2, 23.5], "universal_anisotropy_index": 0.33, "bulk_over_shear_modulus": 2.27, "young_moduli_along_x_y_z_GPa": [55.4, 86.0, 62.3], "linear_compressibilities_along_x_y_z_per_TPa": [9.23, 6.24, 4.05], "longitudinal_sound_speed_km_per_s": 3.9, "transverse_sound_speed_km_per_s": 2.06, "mean_sound_speed_km_per_s": 2.3, "debye_temperature_K": 236, "minimum_lattice_thermal_conductivity_W_per_m_K": 0.53}, "structure": {"cell": {"a": 7.279, "b": 7.362, "c": 12.652}, "sites": [["Cd", "8d", 0.0986, 0.0158, 0.13], ["Si", "4c", 0.4187, 0.25, 0.9195], ["As", "4c", 0.1049, 0.25, 0.9625], ["As", "4c", 0.1099, 0.25, 0.4264], ["As", "8d", 0.0389, -0.005, 0.673]], "relaxed_in": "r²SCAN", "starting_structure": "a guess, made by putting other elements into another crystal's structure, and relaxing or resizing it with learned potentials"}, "ground_state": {"method": "r²SCAN", "program": "dft", "energy_above_hull_meV_per_atom": 6, "magnetic_order": "none"}, "notes_on_the_results": {"notes": ["The remaining notes are on the crystal's structure and ground state.", "At its size, the gap in r²SCAN is typically 20 to 40% too narrow, by our tests, and can be under half the real one."]}, "run_times": {"this_property": ["r²SCAN relaxation in a fixed cell for the elastic constants, 7 runs (28 atoms, 72 k-points): from 44 s (3 steps) to 99 s (5 steps) on 16 vCPUs (AMD EPYC), summing to 9.5 min.", "r²SCAN single point for the elastic constants (28 atoms, 72 k-points): 13 s on 16 vCPUs (AMD EPYC).", "Together these used 2.6 vCPU-hours."]}}